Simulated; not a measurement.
{"series": "Adsorption of N on hexagonal La₂O₃(0001)", "what_changes": "how the surface is ended", "about": "These values are gathered from the members' own records, and the series may have further members that aren't given here. A pair of members is compared in the methods that have both. The methods disagree on it if two put it in opposite orders, each by more than any stated margin, and it's otherwise too close to tell if one is within that margin. Signs are counted likewise. A percentage is null where the mean size is within the margin. Agreement between methods doesn't show that they're right.", "quantities": [{"quantity": "adsorption energy, in eV", "methods_and_checks": ["Plane-wave PAW DFT, with one adsorbate in a periodic slab's cell. A learned potential proposed the poses, r²SCAN+rVV10 relaxed the best, and the other functionals took its lowest structure, which they relaxed again on metals and left as it was elsewhere, so another form may be lower in them. Each value is for the lowest structure found in which the adsorbate stays whole, counted from the clean slab and the free adsorbate, and is negative for binding. A member that reacted in every start, or in effect in its lowest structure, is missing. Reactions weren't searched for and no barrier was calculated, so a member with no remark on a lower product may be only metastable too. Members can also differ in their cell, as each one's coverage shows, and unlike surfaces in their slab's thickness and in how fully they're ended."], "members": [{"member": "bare hexagonal La₂O₃(0001)", "note": "0.8 per nm²; N bonded to the surface's La at 2.43 Å, with 1 La–O bond of the slab opened; its class is unchecked against measurements", "r²SCAN+rVV10": -1.98, "rev-vdW-DF2": -2.31, "RPBE-D3": -2.06, "HSE06-D3": -2.08, "ωB97M-V": -1.85}, {"member": "fluorinated hexagonal La₂O₃(0001), with 15.0 F per nm²", "note": "0.8 per nm²; N bonded to the surface's La at 2.50 Å, with 2 La–O and 1 La–F bonds of the slab opened, reaching below the outermost atoms; counted from a metastable form of the clean slab; its class is unchecked against measurements", "r²SCAN+rVV10": -1.98, "rev-vdW-DF2": -2.29, "RPBE-D3": -1.94, "HSE06-D3": -1.98, "ωB97M-V": -1.86}, {"member": "hydroxylated hexagonal La₂O₃(0001), with 10.0 OH per nm²", "note": "0.8 per nm²; N bonded to the surface's La at 2.53 Å, with 1 La–O bond of the slab opened, reaching below the outermost atoms; counted from a metastable form of the clean slab; its class is unchecked against measurements", "r²SCAN+rVV10": -1.94, "rev-vdW-DF2": -2.29, "RPBE-D3": -2.1, "HSE06-D3": -1.98, "ωB97M-V": -1.78}], "agreement": {"margin": 0.05, "all methods": {"on_each_member's_sign": {"agree": 3, "disagree": 0}, "on_each_pair's_order": {"agree": 0, "disagree": 1, "too_close_to_tell": 2}}, "rev-vdW-DF2 against r²SCAN+rVV10": {"on_each_member's_sign": {"agree": 3, "disagree": 0}, "on_each_pair's_order": {"agree": 0, "disagree": 0, "too_close_to_tell": 3}, "mean_difference": -0.33, "mean_absolute_difference_as_percent_of_the_mean_size": 16.8, "mean_absolute_difference_in_changes_between_members_as_percent_of_their_mean_size": null}, "RPBE-D3 against r²SCAN+rVV10": {"on_each_member's_sign": {"agree": 3, "disagree": 0}, "on_each_pair's_order": {"agree": 0, "disagree": 0, "too_close_to_tell": 3}, "mean_difference": -0.0667, "mean_absolute_difference_as_percent_of_the_mean_size": 4.7, "mean_absolute_difference_in_changes_between_members_as_percent_of_their_mean_size": null}, "HSE06-D3 against r²SCAN+rVV10": {"on_each_member's_sign": {"agree": 3, "disagree": 0}, "on_each_pair's_order": {"agree": 0, "disagree": 0, "too_close_to_tell": 3}, "mean_difference": -0.0467, "mean_absolute_difference_as_percent_of_the_mean_size": 2.4, "mean_absolute_difference_in_changes_between_members_as_percent_of_their_mean_size": null}, "ωB97M-V against r²SCAN+rVV10": {"on_each_member's_sign": {"agree": 3, "disagree": 0}, "on_each_pair's_order": {"agree": 0, "disagree": 0, "too_close_to_tell": 3}, "mean_difference": 0.137, "mean_absolute_difference_as_percent_of_the_mean_size": 6.9, "mean_absolute_difference_in_changes_between_members_as_percent_of_their_mean_size": null}}}]}